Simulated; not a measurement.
{"property": "segregation of a dopant, solute or vacancy to a planar fault", "host": "InSb", "host_structure": "zinc-blende", "fault": "intrinsic stacking fault on (1 1 1)", "guest": "interstitial Cu, at a charge of +1", "series": ["Interstitials at the intrinsic stacking fault on (1 1 1) in zinc-blende InSb"], "definition": "A segregation energy is that of the cell with the guest at a site, less that with it at the reference, 9.4 Å from the fault's middle. A negative one means that the fault binds the guest. The cell has a uniform background of opposite charge, and no free carriers. The record is for this charge alone, which needn't be the stable one. The fault is polar: in r²SCAN an electron's potential energy steps by +0.004 eV across it, as the height rises towards the cation face. So a positive guest lies 0.004 eV higher anywhere below the fault, until free carriers screen the step. Its energies are shifted to count from the crystal on the other side, with the repeated cell's own field taken out. Every method takes r²SCAN's step, so they agree more than they otherwise would. ", "method": "r²SCAN in VASP 6.6.1, with plane waves and PAW, in a fixed periodic cell of 120 sites, in which the faults lie 19 Å apart and the guest 16.1 Å from its images. The learned potential PET-MAD, which knows no charge, relaxed 20 starts, in the empty spheres and bonds near the fault and far from it. r²SCAN relaxed every atom from 19 starts, among them the potential's lowest forms, shaken and without symmetry. It took the PAW files Sb_GW, In and Cu, and our own optimiser moved the atoms. Any Bader charges are critic2's, on VASP's grid, and any moments are within the PAW spheres. The plane waves had a cutoff of 370 eV, with Gaussian smearing of 0.01 eV, and energies are taken to zero width. The k-mesh was 2×2×1, shifted off Γ. Each final structure was run with and without spin, unless it had closed shells and a gap of over 0.4 eV, and the lower state kept. HSE06 and PBEsol repeated the main sites as single points on r²SCAN's structures, at 370 and 370 eV. The structures were scaled by 0.996 for PBEsol, which brings the pure host to that functional's own volume. HSE06 began from r²SCAN's spin, at the one k-point (¼, ¼, ¼) and with a coarser grid for the orbitals, and its energies add r²SCAN's change from those to its own mesh and grid. There is no spin–orbit coupling, and no vibration or temperature. Neighbours are listed out to 3.47 Å, or to 1.22 times the nearest one's distance if that is more. The clean fault's and the perfect crystal's values are from smaller cells, with their own meshes and cutoffs. VASP's warning BRMIX is harmless where it comes from starting a charged cell with neutral atoms' densities.", "known_errors": "No segregation energy has been checked against a measurement. Wider or longer cells moved ten guests' energies by 0.003 eV (3%) on average, and at most by 0.019. A search with about three times the starts, and harder shakes, changed one of 32 cases drawn at random by over 0.01 eV: an interstitial H, by 0.08. None of those guests had a lone pair. Any checks and tests that are quoted were made in another program, our DFT code, on like cells. On 33 cases in semiconductors, the two programs' segregation energies differed on average by 0.005 eV (2%) in r²SCAN and 0.004 (2%) in HSE06, and at most by 0.04 of 1.5 eV.", "doubts": ["Some of these results are doubtful; see the notes after them."], "segregation_energy_on_the_lowest_site_found_in_the_fault's_own_layers_eV": {"r2SCAN": -0.057, "HSE06": -0.043, "PBEsol": -0.056}, "agreement": "The methods agree on the sign. They span 0.014, or 27% of their mean size.", "sites": [{"height_ang": -0.2, "segregation_energy_eV": {"r2SCAN": -0.057, "HSE06": -0.043, "PBEsol": -0.056}, "r2SCAN": {"neighbours_ang": "1 Sb at 2.677, 1 Sb at 2.689, 1 Sb at 2.700, 1 In at 2.833, 1 In at 2.852, 1 In at 2.865", "bader_charge_e": 0.1, "gap_on_a_mesh_that_misses_the_band_edges_eV": 1.08}}, {"height_ang": 1.92, "segregation_energy_eV": {"r2SCAN": -0.055}, "r2SCAN": {"neighbours_ang": "1 Sb at 2.636, 1 Sb at 2.709, 1 In at 2.713, 1 Sb at 2.721, 1 In at 2.832, 1 In at 2.844", "bader_charge_e": 0.1, "gap_on_a_mesh_that_misses_the_band_edges_eV": 1.12}}, {"height_ang": 3.64, "segregation_energy_eV": {"r2SCAN": -0.029}, "r2SCAN": {"neighbours_ang": "1 Sb at 2.681, 1 Sb at 2.695, 1 Sb at 2.701, 1 In at 2.832, 1 In at 2.841, 1 In at 2.860", "bader_charge_e": 0.1, "gap_on_a_mesh_that_misses_the_band_edges_eV": 1.08}}, {"height_ang": -4.0, "segregation_energy_eV": {"r2SCAN": -0.008}, "r2SCAN": {"neighbours_ang": "2 Sb at 2.689, 1 Sb at 2.695, 1 In at 2.843, 1 In at 2.853, 1 In at 2.858", "bader_charge_e": 0.1, "gap_on_a_mesh_that_misses_the_band_edges_eV": 1.09}}, {"height_ang": -5.28, "segregation_energy_eV": {"r2SCAN": 0.171}, "r2SCAN": {"neighbours_ang": "2 Sb at 2.774, 1 Sb at 2.819, 1 Sb at 2.878, 1 In at 3.228, 1 In at 3.292, 1 In at 3.314, 1 In at 3.360, 1 In at 3.381, 1 In at 3.438", "bader_charge_e": 0.2, "gap_on_a_mesh_that_misses_the_band_edges_eV": 0.93}}, {"height_ang": -5.61, "segregation_energy_eV": {"r2SCAN": 0.0}, "r2SCAN": {"neighbours_ang": "1 Sb at 2.682, 1 Sb at 2.692, 1 Sb at 2.702, 1 In at 2.842, 1 In at 2.851, 1 In at 2.870", "bader_charge_e": 0.1, "gap_on_a_mesh_that_misses_the_band_edges_eV": 1.09}}, {"height_ang": 7.41, "segregation_energy_eV": {"r2SCAN": 0.01}, "r2SCAN": {"neighbours_ang": "1 Sb at 2.685, 1 Sb at 2.696, 1 Sb at 2.702, 2 In at 2.838, 1 In at 2.866", "bader_charge_e": 0.1, "gap_on_a_mesh_that_misses_the_band_edges_eV": 1.11}}, {"height_ang": -7.83, "segregation_energy_eV": {"r2SCAN": 0.014}, "r2SCAN": {"neighbours_ang": "1 Sb at 2.686, 1 Sb at 2.691, 1 Sb at 2.698, 1 In at 2.847, 1 In at 2.858, 1 In at 2.865", "bader_charge_e": 0.1, "gap_on_a_mesh_that_misses_the_band_edges_eV": 1.13}}, {"height_ang": -9.01, "segregation_energy_eV": {"r2SCAN": 0.174}, "r2SCAN": {"neighbours_ang": "1 Sb at 2.761, 2 Sb at 2.809, 1 Sb at 2.858, 2 In at 3.267, 1 In at 3.330, 1 In at 3.337, 2 In at 3.398", "bader_charge_e": 0.2, "gap_on_a_mesh_that_misses_the_band_edges_eV": 1.01}}, {"height_ang": -9.4, "role": "the reference", "stands_at_eV": 0.004, "r2SCAN": {"neighbours_ang": "2 Sb at 2.688, 1 Sb at 2.707, 1 In at 2.829, 2 In at 2.857", "bader_charge_e": 0.1, "gap_on_a_mesh_that_misses_the_band_edges_eV": 1.16}}], "clean_fault_r2SCAN": {"energy_mJ_per_m2": 34.8, "expansion_along_the_normal_ang": 0.02, "volume_for_each_site_ang3": 35.42}, "perfect_crystal_r2SCAN": {"space_group": "F-43m (216)", "unstrained_cell_to_which_the_indices_refer": {"a_ang": 6.566, "b_ang": 6.566, "c_ang": 6.566, "alpha": 90.0, "beta": 90.0, "gamma": 90.0}, "bulk_modulus_at_fixed_shape_and_sites_GPa": 43, "unstrained_gap_on_its_own_denser_mesh_eV": 0.0}, "structures_r2SCAN": {"about": "The atoms are those nearest the guest, in Å from it, with z along the fault's normal.", "cell_ang": [[13.928, -8.041, 0.0], [0.0, 16.083, 0.0], [0.0, 0.0, 18.974]], "at_a_height_of_-0.2_ang": ["Cu 0.000 0.000 0.000", "Sb 2.309 1.320 -0.309", "Sb -2.323 1.318 -0.307", "Sb -0.008 -2.683 -0.307", "In -0.009 2.739 0.724", "In 2.380 -1.395 0.723", "In -2.396 -1.394 0.723", "In 2.307 1.320 -3.180", "In -2.327 1.320 -3.178", "In -0.010 -2.689 -3.176", "Sb -0.009 2.668 3.561", "Sb 2.320 -1.365 3.560", "Sb -2.338 -1.365 3.560", "Sb -0.010 2.668 -4.104", "Sb 2.316 -1.361 -4.102", "Sb -2.336 -1.360 -4.102", "In 2.310 1.318 4.497", "In -2.328 1.318 4.496", "In -0.009 -2.698 4.495"], "at_the_reference": ["Cu 0.000 0.000 0.000", "Sb 1.031 2.084 1.345", "Sb -1.292 -1.938 1.346", "Sb 1.025 -0.594 -2.434", "In -1.367 0.787 2.349", "In 1.023 2.168 -1.553", "In -1.367 -1.972 -1.552", "Sb 3.350 -1.938 1.345", "In 3.365 0.732 2.295", "In 1.045 -3.284 2.296", "In 3.362 -1.944 -1.488", "Sb -3.653 2.107 1.333", "Sb -1.327 3.452 -2.462", "Sb -3.655 -0.580 -2.462", "In -3.631 2.094 -1.506"]}, "notes_on_the_results": {"doubts": ["A relaxation ended before it had converged."]}, "run_times": ["r²SCAN relaxation of the perfect crystal, in VASP (2 atoms): 174 s on 16 vCPUs (AMD EPYC).", "r²SCAN relaxation of a fault, with single points of it and of the perfect crystal, in VASP, 2 runs (10 to 28 atoms): 151 to 492 s each on 32 vCPUs (Intel Xeon).", "a search of a guest's sites and forms on the learned potential PET-MAD (120 atoms): 76 s on 16 vCPUs (Intel Xeon).", "r²SCAN runs of the wide cell without a guest, in VASP, 2 runs (120 atoms): 566 to 1,441 s each on 32 vCPUs (AMD EPYC).", "r²SCAN relaxation and single point of a guest at one site, in VASP, 19 runs (121 atoms): 1,623 to 13,270 s each on 32 vCPUs (AMD EPYC, Intel Xeon).", "HSE06 single points on r²SCAN's structures, in VASP, 2 runs (121 atoms): 1,293 to 1,856 s each on 32 vCPUs (AMD EPYC).", "PBEsol search for the perfect crystal's volume, in VASP (2 atoms): 21 s on 16 vCPUs (Intel Xeon).", "PBEsol single points on r²SCAN's structures, in VASP, 2 runs (121 atoms): 302 to 312 s each on 32 vCPUs (AMD EPYC)."]}